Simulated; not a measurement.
{"material": "amorphous Al₆₈Si₂₇Y₅ oxide", "family": "silicate, aluminate and oxynitride glasses", "design": {"Al": 68, "Mg": 0, "Sr": 0, "La": 0, "Y": 5, "Sc": 0, "Ta": 0, "Ti": 0, "nitrogen": 0}, "nominal_atomic_percent": {"Al": 25.81, "Si": 10.25, "Y": 1.9, "O": 62.05}, "method": "One small cell of this glass, which a learned potential quenched from the melt. r²SCAN in the DFT code relaxed the atoms without spin, in a cell whose volume the potential had set, and HSE06 was run on the result. A gap lies between a cell's highest filled and lowest empty levels at Γ, so tail and defect states count. The formation energy is from the elements' crystals and O₂ and N₂ molecules, with no correction. The quench is many orders of magnitude faster than any real melt's, and the glass has no hydrogen or pores, so a deposited film may be denser or lighter. This composition may crystallise or unmix when it is really melted.", "check_against_measurements": "None of these values has been checked against measurements.", "atoms_in_the_cell": {"Al": 21, "O": 49, "Si": 8, "Y": 1}, "shows_crystalline_order": false, "formation_energy_ev_per_atom": -3.066, "r2scan_gap_ev": 4.057, "hse06_gap_ev": 5.157, "relaxation": {"converged": true, "steps": 6, "energy_change_ev": -0.066, "largest_force_left_ev_per_angstrom": 0.046}, "structure_from_the_learned_potential": {"cubic_cell_side_angstrom": 9.929, "positions_angstrom": {"Al": [[0.284, 7.768, 1.668], [5.797, 9.632, 2.791], [3.189, 1.797, 6.315], [0.322, 3.225, 1.507], [5.361, 5.441, 2.792], [7.065, 1.27, 9.324], [3.567, 7.858, 1.439], [1.965, 7.838, 8.954], [5.486, 7.37, 5.189], [1.158, 0.382, 0.784], [3.45, 4.766, 4.961], [5.273, 2.653, 3.838], [5.429, 8.349, 9.574], [0.306, 2.195, 8.269], [2.06, 6.912, 6.423], [2.568, 4.563, 8.069], [7.719, 1.746, 6.523], [8.014, 8.98, 5.034], [8.556, 0.65, 2.311], [1.182, 9.777, 6.236], [0.004, 5.431, 7.473]], "O": [[1.798, 6.698, 1.028], [5.718, 2.478, 9.279], [9.276, 4.587, 1.419], [5.669, 4.857, 7.924], [4.762, 3.824, 2.617], [1.834, 8.484, 7.28], [5.132, 8.112, 6.751], [4.879, 5.808, 4.487], [3.966, 6.121, 1.856], [6.979, 5.787, 2.448], [5.031, 1.265, 2.8], [3.651, 7.999, 9.558], [1.483, 1.399, 7.125], [2.502, 0.284, 5.012], [9.571, 9.407, 5.612], [0.412, 1.978, 0.165], [3.89, 2.98, 5.029], [1.456, 6.244, 8.246], [9.265, 4.566, 4.179], [8.947, 2.338, 5.489], [4.837, 8.796, 4.124], [0.819, 3.875, 7.912], [5.288, 8.608, 1.419], [6.99, 0.121, 6.21], [7.477, 9.765, 3.464], [9.287, 2.284, 2.811], [0.477, 6.146, 5.886], [0.069, 9.635, 2.067], [8.275, 5.597, 7.727], [6.265, 2.645, 6.735], [3.063, 5.403, 6.572], [1.971, 3.902, 1.704], [2.713, 8.758, 2.652], [1.961, 5.015, 4.101], [0.265, 6.967, 3.294], [7.176, 7.501, 5.024], [3.245, 4.686, 9.699], [2.773, 0.921, 0.818], [8.454, 1.685, 8.171], [8.766, 7.09, 0.944], [6.978, 3.033, 3.997], [7.22, 4.935, 0.071], [7.468, 0.85, 0.986], [6.063, 9.782, 8.648], [4.421, 0.709, 6.8], [0.916, 8.775, 0.001], [6.422, 7.144, 8.961], [3.683, 3.092, 7.663], [2.795, 7.604, 5.019]], "Si": [[8.086, 5.663, 1.276], [5.341, 3.28, 7.869], [0.503, 5.712, 4.247], [3.146, 8.92, 4.19], [8.578, 3.12, 4.123], [5.591, 9.613, 7.026], [6.92, 5.684, 8.604], [2.641, 5.298, 1.16]], "Y": [[4.067, 2.47, 1.003]]}}, "structure_relaxed_by_dft": {"cubic_cell_side_angstrom": 9.929, "positions_angstrom": {"Al": [[0.271, 7.758, 1.654], [5.797, 9.621, 2.804], [3.196, 1.793, 6.318], [0.322, 3.231, 1.509], [5.373, 5.442, 2.799], [7.075, 1.263, 9.328], [3.555, 7.862, 1.438], [1.962, 7.852, 8.939], [5.515, 7.355, 5.199], [1.171, 0.373, 0.807], [3.442, 4.771, 4.939], [5.278, 2.654, 3.847], [5.431, 8.347, 9.572], [0.304, 2.207, 8.285], [2.041, 6.916, 6.415], [2.577, 4.589, 8.07], [7.72, 1.74, 6.511], [8.027, 8.958, 5.028], [8.556, 0.651, 2.315], [1.185, 9.782, 6.218], [9.918, 5.443, 7.476]], "O": [[1.796, 6.699, 1.022], [5.715, 2.462, 9.286], [9.297, 4.606, 1.42], [5.665, 4.842, 7.954], [4.755, 3.83, 2.651], [1.84, 8.496, 7.267], [5.134, 8.109, 6.745], [4.88, 5.81, 4.495], [3.969, 6.123, 1.859], [6.989, 5.809, 2.467], [5.024, 1.259, 2.818], [3.645, 8.008, 9.558], [1.48, 1.395, 7.131], [2.517, 0.28, 5.02], [9.583, 9.4, 5.591], [0.405, 1.969, 0.176], [3.888, 2.98, 5.039], [1.464, 6.256, 8.225], [9.253, 4.573, 4.169], [8.962, 2.343, 5.498], [4.833, 8.771, 4.126], [0.817, 3.885, 7.929], [5.282, 8.616, 1.416], [6.984, 0.12, 6.189], [7.48, 9.763, 3.465], [9.294, 2.283, 2.818], [0.462, 6.157, 5.88], [0.072, 9.639, 2.08], [8.257, 5.581, 7.73], [6.278, 2.654, 6.744], [3.054, 5.406, 6.553], [1.99, 3.881, 1.674], [2.709, 8.786, 2.64], [1.948, 5.021, 4.089], [0.249, 6.967, 3.28], [7.198, 7.482, 5.023], [3.258, 4.715, 9.694], [2.776, 0.938, 0.774], [8.457, 1.677, 8.161], [8.751, 7.092, 0.934], [6.984, 2.998, 4.0], [7.215, 4.932, 0.095], [7.474, 0.863, 0.991], [6.074, 9.778, 8.64], [4.423, 0.706, 6.807], [0.914, 8.78, 0.002], [6.428, 7.138, 8.969], [3.682, 3.094, 7.669], [2.742, 7.589, 4.985]], "Si": [[8.086, 5.667, 1.286], [5.343, 3.264, 7.881], [0.487, 5.719, 4.238], [3.144, 8.908, 4.187], [8.583, 3.116, 4.131], [5.599, 9.612, 7.019], [6.914, 5.671, 8.626], [2.641, 5.305, 1.16]], "Y": [[4.062, 2.473, 1.015]]}}, "run_times": ["a learned potential's quench at 7 K/ps in LAMMPS, 4 melts to a run, 4 runs (398 to 403 atoms): 2,782 to 4,896 s each on 4 vCPUs (AMD EPYC, Intel Xeon).", "a learned potential's quench of 6 small cells in LAMMPS (79 atoms): 224 s on 4 vCPUs (AMD EPYC).", "r²SCAN relaxation, 6 runs (79 to 82 atoms): 22 to 42 s each on 16 vCPUs (AMD EPYC).", "r²SCAN single point, 6 runs (79 to 82 atoms): 5 to 12 s each on 16 vCPUs (AMD EPYC).", "HSE06 single point, 6 runs (79 to 82 atoms): 18 to 23 s each on 16 vCPUs (AMD EPYC)."]}